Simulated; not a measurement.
{"property": "nucleation of a metal on a surface: a small cluster, flat against heaped", "metal": "Re", "atoms": 3, "substrate": "bare MgO(100)", "series": ["Re clusters on bare MgO(100), by the number of atoms", "Clusters of 3 atoms on bare MgO(100), by the metal", "Clusters of 3 Re atoms, by the substrate"], "slab": "The slab was cut from the bulk crystal, with 3 planes, of which the lowest is held. Its back is bare and relaxed. Its cell has 96 atoms.", "method": "Plane-wave PAW DFT, with a dipole correction, a 2×2 k-mesh shifted off Γ and 0.03 eV of Gaussian smearing, from which the energies are extrapolated to none. r²SCAN+rVV10 (cutoff 570 eV) chose the structures. PBEsol (510 eV) and rev-vdW-DF2 (510 eV) relaxed those again wherever they give a value, with no wider search. All are on r²SCAN+rVV10's lattice. In the DFT code each final energy had a search for lower electronic states with collinear spins, which doesn't try every magnetic order. There is no spin–orbit, zero-point or thermal term, and no vibrations were calculated. The free atom is in each method's lowest state, which needn't be the real atom's.", "search": "The learned potentials PET-MAD-S v1.6.0 and PET-OMat-S v1.0.0 (with D3) and a third one relaxed 370 random, grown and altered starts, and any that split or came within 4.3 Å of its periodic image was dropped. r²SCAN+rVV10 at 450 eV on a 1×1 k-mesh shifted off Γ began to relax 16 of their low structures, and went on with 6, of which 3 had the full settings. A potential also chose some of the relaxations' steps, but every structure here ends on DFT's own forces (at most 0.06 eV/Å, or 0.08 in the other relaxed methods).", "definitions": "A cluster is heaped if an atom sits on top of others, or stands over 1.2 Å above one and clearly further from the slab, so an upright one counts. Any other is called flat, and can be tilted, puckered or even three-dimensional. Either may be a saddle. One under which a bond of the slab has parted counts apart, as reacted. Reactions, alloying and defects weren't searched for. But for their difference, the energies are of the lower of flat and heaped, and a positive binding is a gain.", "known_errors": "This method missed our own marks against measurements. In r²SCAN+rVV10, dimers' binding on metals had a median error of 47% (0.09 eV; always guessing the measured median gives 34%), too strong in 6 of 14, with the right sign in 10 of 11 changes over 0.1 eV. Lone atoms' binding, nearly all on metals, had a median error of 26% (0.53 eV; always guessing the measured median gives 15%), too strong in 21 of 26, with the right sign in 48 of 62 changes over 0.1 eV. Whether the flat cluster of six is the lower gave the observed wetting in 50 of 59 pairs, and wrongly said 'wets' in 9 and 'does not wet' in 0, while guessing that metals alone are wetted gets 50. No nitride, silica or passivated face was among these. A search of twice the effort from another seed, on 25 random pairs of this sort, ended over 0.1 eV lower for 8 of 129 structures and as much higher for 1 (by at most 1.2 eV, or 11% of that one's binding against free atoms). It found 6 forms that the first hadn't, and missed 3. With a denser mesh (and a metal one layer thicker) or a wider sheet, the binding per atom of 12 clusters of four against free atoms moved by at most 0.09 eV (2%). Heaped less flat moved by at most 0.11 eV (10% of its mean size), but for one case whose new search missed the lowest heap, by 2.0 eV.", "doubts": ["Some of these results are doubtful; see the notes after them."], "note": "Its flat form's atoms differ in height by 0.9 Å, so that form isn't a level layer.", "energies_eV": {"heaped less flat, for the whole cluster (positive if flat is lower)": {"r²SCAN+rVV10": -0.14, "PBEsol": -0.09, "rev-vdW-DF2": -0.14}, "binding per atom, against lone adatoms": {"r²SCAN+rVV10": 2.29, "PBEsol": 2.88, "rev-vdW-DF2": 2.69}, "binding of the last atom, against a lone adatom": {"r²SCAN+rVV10": 3.51, "PBEsol": 4.28, "rev-vdW-DF2": 4.02}, "energy per atom over the bulk metal": {"r²SCAN+rVV10": 4.52, "PBEsol": 4.67, "rev-vdW-DF2": 4.44}, "binding per atom, against free atoms": {"r²SCAN+rVV10": 3.44, "PBEsol": 4.12, "rev-vdW-DF2": 3.65}}, "agreement_on_the_sign": {"heaped less flat, for the whole cluster (positive if flat is lower)": "all 3 methods agree", "binding per atom, against lone adatoms": "all 3 methods agree"}, "structures_in_r²SCAN+rVV10": {"surface_cell_ang": [[11.87, 0.0], [0.0, 11.87]], "flat": {"shape": "planar", "raised_atoms": 0, "distances_between_neighbours_ang": [2.21, 2.23, 2.63], "each_atom's_nearest_in_the_slab_ang": ["O 2.01", "Mg 2.87", "O 2.03"], "heights_over_the_clean_slab's_highest_atom_but_H_ang": [2.09, 2.94, 2.1], "largest_move_of_a_slab_atom_but_H_ang": 0.21, "bader_charge_e": -0.39, "atoms'_Hirshfeld_moments_muB": [0.7, 0.1, 1.9], "moment_of_the_cell_muB": 3.0, "highest_filled_and_lowest_empty_level_on_the_mesh_from_the_vacuum_eV": [-4.14, -3.17], "binding_within_the_cluster_lifted_off_and_frozen_eV": 6.62, "binding_of_that_frozen_cluster_to_the_slab_eV": 3.55, "distance_to_its_periodic_image_ang": 9.2, "atoms_from_its_middle_ang": ["Re 1.31 -0.51 -0.29", "Re 0.00 1.05 0.57", "Re -1.32 -0.54 -0.28"], "nearest_slab_atoms_ang": ["O 1.59 -0.41 -2.28", "O -1.57 -0.41 -2.29", "Mg 0.00 1.28 -2.29", "Mg 0.00 -2.02 -2.37", "Mg -3.06 -1.92 -2.41", "Mg 3.07 -1.92 -2.41", "Mg 3.04 1.16 -2.35", "Mg -3.03 1.16 -2.34"]}, "heaped": {"shape": "planar", "raised_atoms": 1, "distances_between_neighbours_ang": [2.27, 2.27, 2.46], "each_atom's_nearest_in_the_slab_ang": ["O 2.06", "O 2.06", "O 4.23"], "heights_over_the_clean_slab's_highest_atom_but_H_ang": [2.1, 2.1, 4.0], "largest_move_of_a_slab_atom_but_H_ang": 0.2, "bader_charge_e": -0.3, "atoms'_Hirshfeld_moments_muB": [1.0, 1.0, -1.3], "moment_of_the_cell_muB": 1.0, "highest_filled_and_lowest_empty_level_on_the_mesh_from_the_vacuum_eV": [-3.8, -2.56], "binding_within_the_cluster_lifted_off_and_frozen_eV": 6.58, "binding_of_that_frozen_cluster_to_the_slab_eV": 3.73, "distance_to_its_periodic_image_ang": 9.4, "atoms_from_its_middle_ang": ["Re 1.23 0.01 -0.63", "Re -1.23 0.01 -0.63", "Re 0.00 -0.02 1.27"], "nearest_slab_atoms_ang": ["O -1.56 0.02 -2.67", "O 1.55 0.02 -2.67", "Mg 0.00 -1.64 -2.68", "Mg 0.00 1.67 -2.69", "Mg 3.02 -1.53 -2.75", "Mg -3.03 -1.53 -2.75", "Mg 3.02 1.57 -2.75", "Mg -3.03 1.57 -2.75"]}}, "lone_adatom": {"binding_against_the_free_atom_eV": {"r²SCAN+rVV10": 1.14, "PBEsol": 1.24, "rev-vdW-DF2": 0.95}, "in_r²SCAN+rVV10": {"each_atom's_nearest_in_the_slab_ang": ["O 1.89"], "heights_over_the_clean_slab's_highest_atom_but_H_ang": [1.95], "largest_move_of_a_slab_atom_but_H_ang": 0.13, "bader_charge_e": -0.27, "atoms'_Hirshfeld_moments_muB": [2.8], "moment_of_the_cell_muB": 3.0, "highest_filled_and_lowest_empty_level_on_the_mesh_from_the_vacuum_eV": [-3.55, -2.33]}}, "free_atom's_unpaired_electrons": {"r²SCAN+rVV10": 5.0, "PBEsol": 5.0, "rev-vdW-DF2": 5.0, "HSE06+D3(BJ)": 5.0}, "bulk_metal_cohesive_energy_eV": {"r²SCAN+rVV10": 7.96, "PBEsol": 8.79, "rev-vdW-DF2": 8.08}, "clean_slab_in_r²SCAN+rVV10": {"band_edges_from_the_vacuum_on_a_2x2_mesh_through_Gamma_eV": [-5.46, -1.36]}, "other_runs": "Those of the lone adatom, the clean slab and the other references are in this pair's record of two atoms, and each smaller cluster's in its own.", "notes_on_the_results": {"doubts": ["The program questioned the state or energy of the flat cluster in r²SCAN+rVV10 (reoriented_spins)."]}, "run_times": ["relaxations with a learned potential, and not DFT, 4 runs (99 atoms): 1 to 15 s each on one shared H100.", "search for a cluster's structures on the learned potential PET-MAD-S v1.6.0 (99 atoms): 288 s on 8 vCPUs (Intel Xeon).", "search for a cluster's structures on the learned potential PET-OMat-S v1.0.0 (99 atoms): 250 s on 8 vCPUs (Intel Xeon).", "r²SCAN+rVV10 points of a first look at a cluster, in the DFT code, 11 runs (99 atoms): 16 to 27 s each on one H100.", "r²SCAN+rVV10 points of a first look at a cluster (first steps chosen on PET-MAD-S v1.6.0, corrected to them), in the DFT code, 3 runs (99 atoms): 33 to 36 s each on one H100.", "r²SCAN+rVV10 points of a first look at a cluster (first steps chosen on PET-OMat-S v1.0.0, corrected to them), in the DFT code, 2 runs (99 atoms): 25 to 29 s each on one H100.", "r²SCAN+rVV10 points that relax a cluster (first steps chosen on PET-MAD-S v1.6.0, corrected to them), in the DFT code, 2 runs (99 atoms): 34 to 41 s each on one H100.", "r²SCAN+rVV10 points that relax a cluster (first steps chosen on PET-OMat-S v1.0.0, corrected to them), in the DFT code (99 atoms): 33 s on one H100.", "r²SCAN+rVV10 points that relax a cluster, in the DFT code, 2 runs (99 atoms): 11 to 18 s each on one H100.", "r²SCAN+rVV10 points that relax a cluster, with the search for lower states (first steps chosen on PET-MAD-S v1.6.0, corrected to them), in the DFT code, 2 runs (99 atoms): 52 to 62 s each on one H100.", "r²SCAN+rVV10 points that relax a cluster, with the search for lower states, in the DFT code (99 atoms): 118 s on one H100.", "PBEsol points that relax a cluster, with the search for lower states, in the DFT code (99 atoms): 28 s on one H100.", "rev-vdW-DF2 points that relax a cluster, with the search for lower states, in the DFT code (99 atoms): 30 s on one H100.", "r²SCAN+rVV10 single points of a cluster lifted off its slab, with the search for lower states, in the DFT code, 2 runs (3 atoms): 16 to 19 s each on one H100.", "PBEsol points that relax a cluster, with the search for lower states (first steps chosen on PET-MAD-S v1.6.0, corrected to them), in the DFT code (99 atoms): 33 s on one H100.", "rev-vdW-DF2 points that relax a cluster, with the search for lower states (first steps chosen on PET-MAD-S v1.6.0, corrected to them), in the DFT code (99 atoms): 47 s on one H100."]}